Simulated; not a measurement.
{"subject": "Diffusion of Si along the Σ3 (111)[1-10] symmetric tilt boundary of Al (fcc)", "series": ["Solutes and the host's own atoms diffusing along the Σ3 (111)[1-10] symmetric tilt boundary of Al (fcc), in which the moving element changes", "Diffusion of Si along grain boundaries of Al (fcc), in which the boundary changes", "Diffusion of Si along the Σ3 (111)[1-10] symmetric tilt boundary of metals, in which the host changes"], "method": "Plane-wave PAW r²SCAN, at a cutoff of 300 eV, with no spin–orbit coupling, zero-point energy, tunnelling or entropy. The periodic cell has 144 sites and one defect, 9.8 Å from its images. Its size is fixed, as are the atoms at its second boundary, 13.9 Å away. The perfect crystal's cell has 108 sites, and meshes that are about as dense. A learned potential proposed the defect's forms and the hops between them, some of several atoms at once, within about 4.5 Å of the boundary. An optimiser of ours then relaxed on r²SCAN's forces the forms that might be lowest, and the forms and saddles of the lowest routes, aiming at 0.03 eV/Å, on 6 k-points and with a Gaussian smearing of 0.25 eV. Those runs had no spin. Hops in which atoms pass from site to site in a ring round the cell were left out. Each relaxed hop was traced from end to end, in steps that move no atom by more than about 1 Å, so a short one may have no points but its ends and its top. No frequencies were calculated. Each energy is a single point on 24 k-points, with a search for lower electronic states, extrapolated from a smearing of 0.15 eV. There the program solves a few k-points and interpolates to the rest, and the search's trials take a coarser mesh. The other methods are such single points on r²SCAN's deciding structures, on 24 k-points, scaled to their own volume of Al: PBEsol (300 eV, lengths × 1.0048) and RPBE (300 eV, lengths × 1.0177). Lengths, charges and moments are r²SCAN's. A route is a chain of hops that carries Si on without end, at least partly along the named direction, and its migration barrier is its highest point over that defect's lowest form. A guest and its vacancy or extra atom travel together, within about half the cell's width, so routes on which they part are left out. Each activation energy counts from the lowest state in its own cell, so where the boundary binds the mover it can have a higher one than the crystal and still carry more. An activation energy adds the cost of forming that defect from the lowest state of Si in the same cell, with the host's atoms taken from or given to the perfect crystal.", "known_errors": "In random cases without a gap, a second search, twice as hard and on another potential, changed the easiest direction's value by 0.03 eV on average (2% of the mean value), and by over 0.1 eV in 4 of 32, and the other direction's by 0.02 eV on average (1% of the mean value), and by over 0.1 eV in 3 of 32. In tests, mostly of metals' grain boundaries, a new search in a cell of about twice the area changed the easiest direction's value by 0.15 eV on average (8% of the mean value), and by over 0.1 eV in 7 of 12, and the other direction's by 0.13 eV on average (6% of the mean value), and by over 0.1 eV in 3 of 11. One ordered boundary or interface at 0 K isn't a real one, which is more disordered and has many routes.", "lab_check": "This sort missed its lab check, of activation energies in metals. Differences between guests in one metal were off by 0.41 eV, or 148% of their measured size. Differences between metals' self-diffusion were off by 0.50 eV, or 54% of their measured size. Most guests' measurements are of the triple product, which includes segregation, and were compared with the route's top over the guest in the perfect crystal. The median of three of our higher-energy boundaries stood for a polycrystal. Each was taken in its easiest direction, though a real polycrystal needs the harder ones too.", "clean_boundary": {"method": "r²SCAN", "crystal": "fcc", "sigma": 3, "disorientation_deg": 60.0, "energy_J_m2": 0.067, "excess_volume_A": 0.03, "work_of_separation_J_m2": 1.82, "roomiest_hole_radius_A": 2.0, "roomiest_hole_radius_in_the_bulk_A": 2.0, "repeat_in_coincidence_cells": 1, "found_by": "A search of 4,520 trials on interatomic potentials, ranked by the learned PET-MAD, varied the grains' slide, the boundary's number of atoms and its repeat, at the crystal's composition. r²SCAN relaxed the lowest candidates, and this is the lowest of those that ended soundly, or the simplest that ties with it."}, "in_the_perfect_crystal": [{"defect": "Si on a site", "searched": {"PET-MAD": {"starts": 5, "forms": 1}, "r²SCAN": {"forms": 1}}, "forms": [{"form": "A", "Si": {"neighbours_A": {"Al": [2.8, 2.8, 2.81, 2.81, 2.81, 2.81, 2.81, 2.81, 2.81, 2.81, 2.81, 2.81]}, "next_atom_beyond_those_A": 3.98, "Voronoi_volume_A3": 15.7, "from_the_nearest_Al_site_A": 0.01}, "over_the_lowest_form_eV": {"r²SCAN": 0.0}}], "lowest_form_over_the_lowest_state_of_Si_here_eV": {"r²SCAN": 0.0, "PBEsol": 0.0, "RPBE": 0.0}}, {"defect": "Si in place of Al, with one Al vacancy", "searched": {"PET-MAD": {"starts": 20, "forms": 6, "paths": 12}, "r²SCAN": {"forms": 5, "paths": 2, "further_tops_looked_at": 1}}, "forms": [{"form": "A", "Si": {"neighbours_A": {"Al": [2.75, 2.75, 2.75, 2.76, 2.81, 2.82, 2.83, 2.83, 2.83, 2.83, 2.83]}, "next_atom_beyond_those_A": 3.94, "Voronoi_volume_A3": 16.6, "from_the_nearest_Al_site_A": 0.04}, "emptiest_Al_site_before_it_was_emptied": {"neighbours_A": {"Al": [2.82, 2.82, 2.82, 2.82, 2.82, 2.82, 2.82, 2.82, 2.82, 2.82, 2.82, 2.82]}, "next_atom_beyond_those_A": 3.99, "Voronoi_volume_A3": 15.9}, "nearest_atom_to_that_site_now_A": 2.75, "Si_to_that_A": 2.79, "over_the_lowest_form_eV": {"r²SCAN": 0.0}}, {"form": "B", "Si": {"neighbours_A": {"Al": [2.79, 2.8, 2.81, 2.81, 2.81, 2.81, 2.81, 2.81, 2.81, 2.82, 2.83, 2.83]}, "next_atom_beyond_those_A": 3.98, "Voronoi_volume_A3": 15.7, "from_the_nearest_Al_site_A": 0.01}, "emptiest_Al_site_before_it_was_emptied": {"neighbours_A": {"Al": [2.82, 2.82, 2.82, 2.82, 2.82, 2.82, 2.82, 2.82, 2.82, 2.82, 2.82, 2.82]}, "next_atom_beyond_those_A": 3.99, "Voronoi_volume_A3": 15.9}, "nearest_atom_to_that_site_now_A": 2.78, "Si_to_that_A": 4.9, "over_the_lowest_form_eV": {"r²SCAN": 0.08}}, {"form": "C", "Si": {"neighbours_A": {"Al": [2.8, 2.8, 2.8, 2.8, 2.8, 2.81, 2.81, 2.81, 2.81, 2.82, 2.82, 2.82]}, "next_atom_beyond_those_A": 3.97, "Voronoi_volume_A3": 15.7, "from_the_nearest_Al_site_A": 0.01}, "emptiest_Al_site_before_it_was_emptied": {"neighbours_A": {"Al": [2.82, 2.82, 2.82, 2.82, 2.82, 2.82, 2.82, 2.82, 2.82, 2.82, 2.82, 2.82]}, "next_atom_beyond_those_A": 3.99, "Voronoi_volume_A3": 15.9}, "nearest_atom_to_that_site_now_A": 2.78, "Si_to_that_A": 4.01, "over_the_lowest_form_eV": {"r²SCAN": 0.09}}], "lowest_form_over_the_lowest_state_of_Si_here_eV": {"r²SCAN": 0.66, "PBEsol": 0.71, "RPBE": 0.59}, "main_hops": [{"hop": 1, "between_forms": ["A", "A"], "atoms_that_move_A": [["Si", 2.75]], "Si_at_the_top": {"neighbours_A": {"Al": [2.52, 2.52, 2.53, 2.53, 3.04, 3.05, 3.06, 3.07]}, "next_atom_beyond_those_A": 3.71, "Voronoi_volume_A3": 19.4}, "top_over_its_two_ends_eV": {"r²SCAN": [0.63, 0.63]}, "top_over_the_lowest_form_eV": {"r²SCAN": 0.63}}, {"hop": 2, "between_forms": ["A", "A"], "atoms_that_move_A": [["Al", 2.69]], "Al_at_the_top": {"neighbours_A": {"Si": [2.52], "Al": [2.58, 2.59, 2.63, 3.01, 3.02, 3.12, 3.12]}, "next_atom_beyond_those_A": 3.61, "Voronoi_volume_A3": 19.9}, "top_over_its_two_ends_eV": {"r²SCAN": [0.69, 0.69]}, "top_over_the_lowest_form_eV": {"r²SCAN": 0.69}}], "lowest_route_in_any_direction": {"hops_in_a_repeat": 4, "repeat_A": 2.83, "highest_hop": 2, "migration_barrier_eV": {"r²SCAN": 0.69, "PBEsol": 0.57, "RPBE": 0.52}}}, {"defect": "Si as an interstitial, or on a site beside an interstitial Al atom", "not_calculated": "The learned potential put this defect's forms, and any routes that it found, over 1 eV above another's."}], "at_the_boundary": [{"defect": "Si on a site", "searched": {"PET-MAD": {"starts": 10, "forms": 2}, "r²SCAN": {"forms": 2}}, "forms": [{"form": "A", "Si": {"height_A": 0.01, "neighbours_A": {"Al": [2.8, 2.81, 2.81, 2.81, 2.81, 2.81, 2.82, 2.82, 2.82, 2.82, 2.83, 2.83]}, "next_atom_beyond_those_A": 3.99, "Voronoi_volume_A3": 15.8, "from_the_nearest_Al_site_A": 0.02}, "over_the_lowest_form_eV": {"r²SCAN": 0.0}}, {"form": "B", "Si": {"height_A": 2.37, "neighbours_A": {"Al": [2.76, 2.77, 2.77, 2.81, 2.81, 2.81, 2.81, 2.81, 2.81, 2.85, 2.85, 2.86]}, "next_atom_beyond_those_A": 3.95, "Voronoi_volume_A3": 15.7, "from_the_nearest_Al_site_A": 0.04}, "over_the_lowest_form_eV": {"r²SCAN": 0.04}}], "lowest_form_over_the_lowest_state_of_Si_here_eV": {"r²SCAN": 0.0, "PBEsol": 0.0, "RPBE": 0.0}}, {"defect": "Si in place of Al, with one Al vacancy", "searched": {"PET-MAD": {"starts": 46, "forms": 16, "paths": 48}, "r²SCAN": {"forms": 7, "paths": 3, "further_tops_looked_at": 8}}, "forms": [{"form": "A", "Si": {"height_A": 0.03, "neighbours_A": {"Al": [2.75, 2.76, 2.78, 2.79, 2.8, 2.81, 2.81, 2.81, 2.83, 2.83, 2.85]}, "next_atom_beyond_those_A": 3.97, "Voronoi_volume_A3": 16.7, "from_the_nearest_Al_site_A": 0.03}, "emptiest_Al_site_before_it_was_emptied": {"height_A": 2.33, "neighbours_A": {"Al": [2.82, 2.82, 2.82, 2.82, 2.82, 2.82, 2.82, 2.82, 2.82, 2.84, 2.84, 2.84]}, "next_atom_beyond_those_A": 3.99, "Voronoi_volume_A3": 16.0}, "nearest_atom_to_that_site_now_A": 2.76, "Si_to_that_A": 2.82, "over_the_lowest_form_eV": {"r²SCAN": 0.0}}, {"form": "B", "Si": {"height_A": 2.36, "neighbours_A": {"Al": [2.72, 2.76, 2.76, 2.77, 2.78, 2.79, 2.82, 2.83, 2.84, 2.85, 2.86]}, "next_atom_beyond_those_A": 3.92, "Voronoi_volume_A3": 16.6, "from_the_nearest_Al_site_A": 0.05}, "emptiest_Al_site_before_it_was_emptied": {"height_A": 2.33, "neighbours_A": {"Al": [2.82, 2.82, 2.82, 2.82, 2.82, 2.82, 2.82, 2.82, 2.82, 2.84, 2.84, 2.84]}, "next_atom_beyond_those_A": 3.99, "Voronoi_volume_A3": 16.0}, "nearest_atom_to_that_site_now_A": 2.75, "Si_to_that_A": 2.79, "over_the_lowest_form_eV": {"r²SCAN": 0.04}}, {"form": "C", "Si": {"height_A": 0.01, "neighbours_A": {"Al": [2.8, 2.8, 2.81, 2.81, 2.81, 2.81, 2.81, 2.82, 2.82, 2.83, 2.83, 2.85]}, "next_atom_beyond_those_A": 3.98, "Voronoi_volume_A3": 15.8, "from_the_nearest_Al_site_A": 0.02}, "emptiest_Al_site_before_it_was_emptied": {"height_A": 2.33, "neighbours_A": {"Al": [2.82, 2.82, 2.82, 2.82, 2.82, 2.82, 2.82, 2.82, 2.82, 2.84, 2.84, 2.84]}, "next_atom_beyond_those_A": 3.99, "Voronoi_volume_A3": 16.0}, "nearest_atom_to_that_site_now_A": 2.76, "Si_to_that_A": 4.9, "over_the_lowest_form_eV": {"r²SCAN": 0.07}}, {"form": "D", "Si": {"height_A": 0.01, "neighbours_A": {"Al": [2.76, 2.77, 2.77, 2.79, 2.81, 2.81, 2.81, 2.82, 2.82, 2.83, 2.83]}, "next_atom_beyond_those_A": 3.97, "Voronoi_volume_A3": 16.7, "from_the_nearest_Al_site_A": 0.03}, "emptiest_Al_site_before_it_was_emptied": {"height_A": 0.0, "neighbours_A": {"Al": [2.82, 2.82, 2.82, 2.82, 2.82, 2.82, 2.84, 2.84, 2.84, 2.84, 2.84, 2.84]}, "next_atom_beyond_those_A": 4.01, "Voronoi_volume_A3": 16.1}, "nearest_atom_to_that_site_now_A": 2.76, "Si_to_that_A": 2.82, "over_the_lowest_form_eV": {"r²SCAN": 0.08}}], "lowest_form_over_the_lowest_state_of_Si_here_eV": {"r²SCAN": 0.61, "PBEsol": 0.66, "RPBE": 0.53}, "main_hops": [{"hop": 1, "between_forms": ["D", "D"], "atoms_that_move_A": [["Si", 2.81]], "Si_at_the_top": {"height_A": 0.01, "neighbours_A": {"Al": [2.47, 2.55, 2.55, 2.58, 3.0, 3.0, 3.01, 3.01]}, "next_atom_beyond_those_A": 3.63, "Voronoi_volume_A3": 19.4}, "top_over_its_two_ends_eV": {"r²SCAN": [0.55, 0.55]}, "top_over_the_lowest_form_eV": {"r²SCAN": 0.63}}, {"hop": 2, "between_forms": ["D", "D"], "atoms_that_move_A": [["Al", 2.69]], "Al_at_the_top": {"height_A": 0.01, "neighbours_A": {"Si": [2.47], "Al": [2.64, 2.64, 2.71, 2.95, 2.95, 2.96, 2.96]}, "next_atom_beyond_those_A": 3.49, "Voronoi_volume_A3": 19.7}, "top_over_its_two_ends_eV": {"r²SCAN": [0.58, 0.58]}, "top_over_the_lowest_form_eV": {"r²SCAN": 0.66}}, {"hop": 3, "between_forms": ["A", "D"], "atoms_that_move_A": [["Al", 2.7]], "Al_at_the_top": {"height_A": 1.11, "neighbours_A": {"Si": [2.54], "Al": [2.6, 2.62, 2.67]}, "next_atom_beyond_those_A": 3.0, "Voronoi_volume_A3": 20.1}, "top_over_its_two_ends_eV": {"r²SCAN": [0.68, 0.6]}, "top_over_the_lowest_form_eV": {"r²SCAN": 0.68}}], "lowest_route_along_[1-10]": {"hops_in_a_repeat": 5, "repeat_A": {"[1-10]": 1.41, "[11-2]": 2.45}, "highest_hop": 3, "migration_barrier_eV": {"r²SCAN": 0.68, "PBEsol": 0.53, "RPBE": 0.51}}, "lowest_route_along_[11-2]": {"hops_in_a_repeat": 5, "repeat_A": {"[1-10]": 1.41, "[11-2]": 2.45}, "highest_hop": 3, "migration_barrier_eV": {"r²SCAN": 0.68, "PBEsol": 0.53, "RPBE": 0.51}}}, {"defect": "Si as an interstitial, or on a site beside an interstitial Al atom", "searched": {"PET-MAD": {"starts": 101, "forms": 15, "paths": 404}, "r²SCAN": {"forms": 2, "paths": 17, "further_tops_looked_at": 14}}, "forms": [{"form": "A", "Si": {"height_A": 1.3, "neighbours_A": {"Al": [2.31, 2.35, 2.39, 2.44, 2.5, 2.59, 2.85, 2.97]}, "next_atom_beyond_those_A": 3.43, "Voronoi_volume_A3": 13.4, "from_the_nearest_Al_site_A": 1.57}, "over_the_lowest_form_eV": {"r²SCAN": 0.0}}, {"form": "B", "Si": {"height_A": 1.34, "neighbours_A": {"Al": [2.31, 2.39, 2.4, 2.43, 2.45, 2.62]}, "next_atom_beyond_those_A": 2.93, "Voronoi_volume_A3": 13.5, "from_the_nearest_Al_site_A": 1.48}, "over_the_lowest_form_eV": {"r²SCAN": 0.0}}], "lowest_form_over_the_lowest_state_of_Si_here_eV": {"r²SCAN": 2.4, "PBEsol": 1.98, "RPBE": 1.78}, "main_hops": [{"hop": 1, "between_forms": ["A", "A"], "atoms_that_move_A": [["Si", 2.27], ["Al", 1.05]], "Si_at_the_top": {"height_A": 0.79, "neighbours_A": {"Al": [2.28, 2.33, 2.49, 2.49, 2.67, 2.67, 2.92, 2.93]}, "next_atom_beyond_those_A": 3.24, "Voronoi_volume_A3": 14.0}, "top_over_its_two_ends_eV": {"r²SCAN": [0.22, 0.22]}, "top_over_the_lowest_form_eV": {"r²SCAN": 0.22}}], "lowest_route_along_[1-10]": {"hops_in_a_repeat": 1, "repeat_A": {"[1-10]": 1.41, "[11-2]": 2.45}, "highest_hop": 1, "migration_barrier_eV": {"r²SCAN": 0.22, "PBEsol": 0.2, "RPBE": 0.2}}, "lowest_route_along_[11-2]": {"hops_in_a_repeat": 1, "repeat_A": {"[1-10]": 1.41, "[11-2]": 2.45}, "highest_hop": 1, "migration_barrier_eV": {"r²SCAN": 0.22, "PBEsol": 0.2, "RPBE": 0.2}}}], "result": {"in the perfect crystal": {"carried_in_r²SCAN_by": "Si in place of Al, with one Al vacancy", "activation_energy_eV": {"r²SCAN": 1.35, "PBEsol": 1.28, "RPBE": 1.11}}, "along [1-10]": {"carried_in_r²SCAN_by": "Si in place of Al, with one Al vacancy", "activation_energy_eV": {"r²SCAN": 1.3, "PBEsol": 1.19, "RPBE": 1.04}}, "along [11-2]": {"carried_in_r²SCAN_by": "Si in place of Al, with one Al vacancy", "activation_energy_eV": {"r²SCAN": 1.3, "PBEsol": 1.19, "RPBE": 1.04}}, "segregation_energy_eV_negative_if_bound": {"r²SCAN": -0.03, "PBEsol": -0.02, "RPBE": -0.02}, "easiest_top_over_the_lowest_state_in_the_perfect_crystal_eV": {"r²SCAN": 1.27, "PBEsol": 1.16, "RPBE": 1.02}, "easiest_direction_less_the_perfect_crystal_eV": {"r²SCAN": -0.05, "PBEsol": -0.09, "RPBE": -0.07}, "agreement": "In PBEsol and RPBE the activation energy is lower along the boundary. In r²SCAN the difference is within 0.05 eV of zero. They span 0.04 eV, or 44% of the largest.", "with_the_segregation_energy_counted": {"about": "That difference plus the segregation energy is the change in the activation energy of the flux of Si, while it's dilute and in equilibrium with the perfect crystal. A strongly bound one soon fills its sites, and then gains less.", "easiest_direction_less_the_perfect_crystal_eV": {"r²SCAN": -0.08, "PBEsol": -0.11, "RPBE": -0.09}, "agreement": "The methods agree on the sign. In r²SCAN, PBEsol and RPBE that flux has a lower activation energy along the boundary. They span 0.03 eV, or 27% of the largest."}, "log10_rates": {"about": "The common logarithm of (kT/h) exp(−E/kT), per second, with that activation energy as E. The prefactor is assumed, and entropies and correlation are left out, so it may be off by a few powers of ten.", "at_100_C": {"easiest direction": {"r²SCAN": -4.7, "PBEsol": -3.2, "RPBE": -1.2, "spread": 3.5}, "perfect crystal": {"r²SCAN": -5.3, "PBEsol": -4.4, "RPBE": -2.1, "spread": 3.2}}, "at_400_C": {"easiest direction": {"r²SCAN": 3.4, "PBEsol": 4.2, "RPBE": 5.4, "spread": 2.0}, "perfect crystal": {"r²SCAN": 3.0, "PBEsol": 3.6, "RPBE": 4.8, "spread": 1.8}}}}, "structures": {"of": "Si in place of Al, with one Al vacancy, at the boundary, relaxed in r²SCAN", "cell_A": [[8.4739, 4.8924, 0.0], [-8.4739, 4.8924, 0.0], [0.0, 0.0, 27.7267]], "boundary_at_z_A": 13.86, "symbols": "Al Al Al Al Al Al Al Al Al Al Al Al Al Al Al Al Al Al Al Al Al Al Al Al Al Al Al Al Al Al Al Al Al Al Al Al Al Al Al Al Al Al Al Al Al Al Al Al Al Al Al Al Al Al Al Al Al Al Al Al Al Al Al Al Al Al Al Al Al Al Al Al Al Al Al Al Al Al Al Al Al Al Al Al Al Al Al Al Al Al Al Al Al Al Al Al Al Al Al Al Al Al Al Al Al Al Al Al Al Al Al Al Al Al Al Al Al Al Al Al Al Al Al Al Al Al Al Al Al Al Al Al Al Al Al Al Al Al Al Al Al Al Si", "lowest_form_A": [[-4.94, 6.12, 0.0], [-3.53, 3.67, 0.0], [-2.12, 6.12, 0.0], [-0.71, 8.56, 0.0], [-0.71, 3.67, 0.0], [0.71, 6.12, 0.0], [2.12, 8.56, 0.0], [0.71, 1.22, 0.0], [2.12, 3.67, 0.0], [3.53, 6.12, 0.0], [4.94, 3.67, 0.0], [6.36, 6.12, 0.0], [-3.53, 5.3, 2.33], [-3.52, 6.94, 4.63], [-4.94, 6.12, 6.94], [-3.52, 5.33, 9.29], [-3.53, 6.93, 16.17], [-3.53, 5.3, 18.48], [-4.94, 6.12, 20.79], [-3.53, 6.93, 23.1], [-3.53, 5.3, 25.4], [-2.12, 2.86, 2.33], [-2.11, 4.49, 4.63], [-3.52, 3.68, 6.96], [-2.11, 2.86, 9.25], [-2.12, 4.51, 11.54], [-3.54, 3.68, 13.86], [-2.12, 4.5, 16.17], [-2.12, 2.86, 18.48], [-3.53, 3.67, 20.79], [-2.12, 4.49, 23.1], [-2.12, 2.85, 25.4], [-0.7, 5.3, 2.33], [-0.7, 6.94, 4.63], [-2.11, 6.12, 6.94], [-0.7, 5.3, 9.25], [-0.74, 6.93, 11.55], [-2.16, 6.12, 13.82], [-0.7, 6.93, 16.16], [-0.7, 5.3, 18.47], [-2.12, 6.12, 20.78], [-0.71, 6.93, 23.1], [-0.71, 5.3, 25.4], [0.71, 7.75, 2.33], [0.71, 9.38, 4.63], [-0.71, 8.56, 6.96], [0.71, 7.75, 9.26], [0.72, 9.38, 11.55], [-0.72, 8.55, 13.86], [0.71, 9.38, 16.18], [0.71, 7.75, 18.48], [-0.7, 8.56, 20.78], [0.71, 9.38, 23.1], [0.7, 7.74, 25.4], [0.71, 2.86, 2.33], [0.72, 4.49, 4.63], [-0.69, 3.67, 6.94], [0.72, 2.85, 9.26], [0.72, 4.49, 11.55], [-0.7, 3.67, 13.86], [0.71, 4.49, 16.18], [0.71, 2.86, 18.47], [-0.7, 3.67, 20.79], [0.71, 4.49, 23.1], [0.71, 2.85, 25.4], [2.12, 5.3, 2.33], [2.13, 6.94, 4.63], [0.71, 6.12, 6.94], [2.12, 5.31, 9.25], [2.13, 6.94, 11.55], [0.71, 6.12, 13.86], [2.12, 6.93, 16.18], [2.12, 5.3, 18.48], [0.71, 6.12, 20.79], [2.12, 6.93, 23.1], [2.12, 5.3, 25.4], [3.53, 7.75, 2.33], [3.54, 9.38, 4.63], [2.12, 8.57, 6.94], [3.54, 7.75, 9.26], [3.57, 9.43, 11.57], [2.12, 8.58, 13.86], [3.54, 9.39, 16.16], [3.54, 7.75, 18.47], [2.12, 8.56, 20.78], [3.53, 9.38, 23.1], [3.53, 7.75, 25.4], [2.12, 0.41, 2.33], [2.13, 2.05, 4.63], [0.72, 1.23, 6.94], [2.14, 0.42, 9.26], [2.18, 2.04, 11.57], [0.72, 1.22, 13.86], [2.13, 2.03, 16.16], [2.13, 0.41, 18.48], [0.71, 1.22, 20.78], [2.12, 2.04, 23.1], [2.12, 0.41, 25.4], [3.53, 2.86, 2.33], [3.54, 4.49, 4.63], [2.13, 3.67, 6.96], [3.56, 2.85, 9.29], [3.55, 4.47, 11.54], [2.13, 3.65, 13.86], [3.54, 4.48, 16.17], [3.53, 2.85, 18.48], [2.12, 3.67, 20.79], [3.53, 4.49, 23.1], [3.53, 2.85, 25.4], [4.95, 5.3, 2.33], [4.95, 6.94, 4.63], [3.54, 6.12, 6.94], [4.95, 5.3, 9.25], [4.95, 6.94, 11.55], [3.53, 6.12, 13.86], [4.95, 6.94, 16.18], [4.95, 5.3, 18.47], [3.53, 6.12, 20.79], [4.94, 6.93, 23.1], [4.94, 5.3, 25.4], [6.36, 2.86, 2.33], [6.36, 4.49, 4.63], [4.95, 3.67, 6.94], [6.34, 2.85, 9.29], [6.34, 4.46, 11.55], [4.93, 3.63, 13.82], [6.36, 4.49, 16.16], [6.36, 2.86, 18.47], [4.94, 3.67, 20.78], [6.36, 4.48, 23.1], [6.36, 2.85, 25.4], [7.77, 5.3, 2.33], [7.78, 6.94, 4.63], [6.36, 6.12, 6.94], [7.78, 5.31, 9.26], [7.78, 6.94, 11.55], [6.36, 6.12, 13.86], [7.77, 6.94, 16.18], [7.77, 5.3, 18.48], [6.36, 6.12, 20.79], [7.77, 6.93, 23.1], [7.77, 5.3, 25.4], [-4.95, 6.11, 13.83]], "top_of_the_easiest_route_A": [[-4.94, 6.12, 0.0], [-3.53, 3.67, 0.0], [-2.12, 6.12, 0.0], [-0.71, 8.56, 0.0], [-0.71, 3.67, 0.0], [0.71, 6.12, 0.0], [2.12, 8.56, 0.0], [0.71, 1.22, 0.0], [2.12, 3.67, 0.0], [3.53, 6.12, 0.0], [4.94, 3.67, 0.0], [6.36, 6.12, 0.0], [-3.52, 5.29, 2.33], [-3.51, 6.92, 4.62], [-4.92, 6.1, 6.94], [-3.5, 5.3, 9.27], [-3.53, 6.95, 16.1], [-3.55, 5.33, 18.48], [-4.96, 6.14, 20.79], [-3.54, 6.94, 23.1], [-3.54, 5.31, 25.4], [-2.11, 2.85, 2.33], [-2.1, 4.47, 4.63], [-3.5, 3.66, 6.95], [-2.09, 2.81, 9.23], [-2.05, 4.4, 11.48], [-3.5, 3.77, 13.86], [-2.14, 4.54, 16.15], [-2.14, 2.89, 18.47], [-3.54, 3.69, 20.79], [-2.13, 4.5, 23.1], [-2.13, 2.86, 25.4], [-0.7, 5.29, 2.33], [-0.69, 6.92, 4.63], [-2.09, 6.1, 6.93], [-0.67, 5.28, 9.23], [-0.62, 6.89, 11.5], [-2.95, 6.51, 12.76], [-0.74, 6.94, 16.16], [-0.73, 5.33, 18.48], [-2.13, 6.13, 20.79], [-0.72, 6.94, 23.1], [-0.71, 5.31, 25.4], [0.72, 7.74, 2.33], [0.72, 9.36, 4.63], [-0.68, 8.54, 6.95], [0.75, 7.73, 9.24], [0.73, 9.36, 11.55], [-0.76, 8.5, 13.86], [0.68, 9.4, 16.18], [0.68, 7.77, 18.48], [-0.72, 8.58, 20.79], [0.7, 9.39, 23.1], [0.7, 7.75, 25.4], [0.72, 2.85, 2.32], [0.73, 4.47, 4.63], [-0.67, 3.65, 6.93], [0.74, 2.83, 9.26], [0.74, 4.46, 11.55], [-0.72, 3.71, 13.86], [0.68, 4.52, 16.18], [0.69, 2.88, 18.49], [-0.72, 3.69, 20.8], [0.7, 4.5, 23.1], [0.7, 2.86, 25.4], [2.13, 5.29, 2.33], [2.14, 6.92, 4.63], [0.74, 6.1, 6.94], [2.15, 5.28, 9.25], [2.17, 6.92, 11.54], [0.68, 6.14, 13.86], [2.1, 6.96, 16.19], [2.1, 5.32, 18.49], [0.69, 6.14, 20.79], [2.11, 6.94, 23.1], [2.11, 5.31, 25.4], [3.54, 7.74, 2.32], [3.55, 9.37, 4.63], [2.15, 8.55, 6.94], [3.57, 7.74, 9.26], [3.61, 9.42, 11.56], [2.11, 8.6, 13.86], [3.52, 9.41, 16.18], [3.51, 7.77, 18.48], [2.1, 8.58, 20.79], [3.52, 9.39, 23.1], [3.52, 7.75, 25.4], [2.13, 0.4, 2.33], [2.14, 2.03, 4.63], [0.73, 1.2, 6.95], [2.16, 0.4, 9.26], [2.19, 2.02, 11.59], [0.65, 1.23, 13.87], [2.09, 2.07, 16.2], [2.1, 0.43, 18.49], [0.69, 1.24, 20.79], [2.11, 2.05, 23.1], [2.11, 0.41, 25.4], [3.54, 2.85, 2.33], [3.55, 4.47, 4.63], [2.15, 3.64, 6.96], [3.57, 2.82, 9.29], [3.56, 4.44, 11.56], [2.1, 3.68, 13.88], [3.5, 4.52, 16.21], [3.52, 2.87, 18.47], [2.11, 3.69, 20.79], [3.52, 4.5, 23.1], [3.52, 2.86, 25.4], [4.95, 5.29, 2.33], [4.96, 6.92, 4.63], [3.56, 6.1, 6.94], [4.97, 5.27, 9.26], [4.97, 6.91, 11.55], [3.5, 6.2, 13.87], [4.92, 6.97, 16.18], [4.93, 5.33, 18.49], [3.52, 6.14, 20.79], [4.93, 6.94, 23.1], [4.94, 5.31, 25.4], [6.37, 2.84, 2.33], [6.38, 4.47, 4.63], [4.97, 3.65, 6.94], [6.37, 2.82, 9.28], [6.34, 4.39, 11.57], [4.88, 3.84, 13.94], [6.35, 4.51, 16.19], [6.33, 2.88, 18.47], [4.93, 3.69, 20.79], [6.34, 4.5, 23.1], [6.35, 2.86, 25.4], [7.78, 5.29, 2.33], [7.79, 6.92, 4.63], [6.38, 6.09, 6.94], [7.79, 5.27, 9.26], [7.8, 6.88, 11.54], [6.35, 6.15, 13.87], [7.74, 6.97, 16.19], [7.75, 5.33, 18.49], [6.34, 6.14, 20.79], [7.76, 6.94, 23.1], [7.76, 5.31, 25.4], [-5.15, 6.11, 13.96]]}, "run_times": ["search for forms and paths on the learned potential PET-MAD, 25 runs (107 to 145 atoms): 2 to 857 s each on 8 vCPUs (AMD EPYC, Intel Xeon).", "search for forms and paths on the learned potential PET-MAD, 2 runs (143 to 145 atoms): 294 to 2,754 s each on 16 vCPUs (Intel Xeon).", "r²SCAN relaxations of forms, paths and saddles in the DFT code, 33 runs (107 to 145 atoms): 48 to 3,325 s each on 8 vCPUs (AMD EPYC, Intel Xeon).", "r²SCAN single point, with a search for lower electronic states, in the DFT code, 12 runs (143 to 145 atoms): 13 to 22 s each on one H100.", "PBEsol stresses of the perfect crystal, for its lattice, in the DFT code (1 atoms): 4 s on 16 vCPUs (AMD EPYC).", "PBEsol single point, with a search for lower electronic states, in the DFT code, 9 runs (143 to 145 atoms): 12 to 17 s each on one H100.", "RPBE stresses of the perfect crystal, for its lattice, in the DFT code (1 atoms): 4 s on 16 vCPUs (AMD EPYC).", "RPBE single point, with a search for lower electronic states, in the DFT code, 9 runs (143 to 145 atoms): 12 to 18 s each on one H100.", "r²SCAN single point, with a search for lower electronic states, in the DFT code (144 atoms): 11 s on one H200.", "PBEsol single point, with a search for lower electronic states, in the DFT code (144 atoms): 13 s on one H200.", "RPBE single point, with a search for lower electronic states, in the DFT code (144 atoms): 90 s on 16 vCPUs (Intel Xeon 6975P-C).", "r²SCAN single point, with a search for lower electronic states, in the DFT code, 7 runs (107 to 108 atoms): 76 to 95 s each on 8 vCPUs (AMD EPYC).", "PBEsol single point, with a search for lower electronic states, in the DFT code, 5 runs (107 to 108 atoms): 37 to 47 s each on 8 vCPUs (AMD EPYC).", "RPBE single point, with a search for lower electronic states, in the DFT code, 5 runs (107 to 108 atoms): 39 to 50 s each on 8 vCPUs (AMD EPYC)."]}